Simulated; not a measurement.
{"formula": "Ba8P5At", "space_group": "I-4", "property": "band gap", "method": {"name": "HSE06, without phonons or spin–orbit coupling, but for the values that name the coupling", "program": "dft", "known_error": "In our tests on 150 semiconductors to which it gave 1 to 4 eV, HSE06 missed the measured gap by 0.3 eV on average, and was up to about 1 eV too narrow in ionic ones."}, "notes": ["The change that spin–orbit coupling makes to the gap is from HSE06 made self-consistent with it.", "In our tests on 16 gaps under 4 eV, HSE06 with the coupling was 0.2 eV narrower than measured on average, and it can be 1 eV narrower in an ionic crystal.", "The remaining notes are on the crystal's structure and ground state.", "Nearly all the compounds of At from which the hull is built are copies of like elements' compounds, so a missing competing phase is likelier than usual.", "Spin–orbit coupling, left out unless a result names it, is strong in At. In our r²SCAN tests it raised four astatides' formation energies by 0.2 eV per At atom, lowered KAtF₄'s by as much, and narrowed the astatides' gaps by up to 0.9 eV."], "structure": {"cell": {"a": 9.927, "c": 9.82}, "sites": [["Ba", "8g", 0.0635, 0.3056, 0.9314], ["Ba", "8g", 0.0836, 0.1598, 0.3129], ["P", "2a", 0, 0, 0], ["P", "8g", 0.1346, 0.2437, 0.6238], ["At", "2c", 0, 0.5, 0.25]], "relaxed_in": "r²SCAN+rVV10", "starting_structure": "a guess, made by putting other elements into another crystal's structure, with its cell estimated from like compounds, by learned potentials and a fit to DFT's volumes"}, "values": {"band_gap_eV": 1.76, "gap_type": "direct", "valence_top_at": "Γ", "conduction_bottom_at": "Γ", "least_direct_gap_eV": 1.76, "band_gap_with_spin_orbit_eV": 1.71, "least_direct_gap_with_spin_orbit_eV": 1.71}, "ground_state": {"method": "r²SCAN+rVV10", "program": "dft", "energy_above_hull_meV_per_atom": 0, "band_gap_eV": 1.39, "band_gap_with_spin_orbit_eV": 1.35, "magnetic_order": "none"}, "run_times": {"this_property": ["HSE06 single point, 2 runs (14 atoms): 15 s (2×2×2 k-mesh) and 67 s (32 k-points) on 16 vCPUs (Intel Xeon).", "HSE06+SOC single point (14 atoms, 2×2×2 k-mesh): 11 min on 16 vCPUs (Intel Xeon).", "Together these used 3.3 vCPU-hours."]}}